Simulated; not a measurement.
{"property": "how strain changes a point defect's energies", "host": "zinc-blende CdTe", "formula": "CdTe", "defect": "Na on a site of Cd", "symbol": "Na_Cd", "method": "Plane-wave PAW DFT, in a supercell of 256 sites with one k-point away from Γ, Gaussian smearing of 0.01 eV and no symmetry, at 0 K and without vibrations, dispersion or spin–orbit coupling. Each charge starts from its own lowest site, structure and spin, which a search of many sites, rebonded shapes and random moves had found in r²SCAN and HSE06, without strain and with an older build. Other low shapes or spins were tried again here, and any that came lower was taken. HSE06 relaxed the atoms to 0.005 eV/Å without strain, and to 0.01 at each strain of the series. DD-r²SCAN and r²SCAN each moved the atoms again, without strain. Each method has its own lattice and elastic constants, and its cutoff's middle is 390 eV in HSE06, 450 eV in DD-r²SCAN and 450 eV in r²SCAN. DD-r²SCAN is a dielectric-dependent global hybrid on r²SCAN, whose 13.3% of exact exchange is the inverse of r²SCAN's optical permittivity. Each relaxed cell was searched for lower electronic states. A strained one starts from the unstrained structure and magnetic order, so another form may come lower under strain. Dipoles come from the stress less the perfect supercell's, averaged over the defect's own symmetry. Charged formation energies have Kumagai and Oba's correction, with r²SCAN's static permittivity and its slope in the strain. Their dipoles take the band edge's own slope, in place of the program's estimated offset.", "known_error": "Against measurements, and as a share of their mean size, HSE06 missed the volumes of 12 dopants in Si, Ge, GaAs and diamond by 20% on average, the pressure shifts of 16 levels in Si, Ge, GaAs and InP by 19%, and the traceless dipoles of 6 defects in Si and diamond by 26%, with every clear sign right. Most of those levels' shifts are largely the band's own. No other host was checked, and so no oxide or nitride.", "definitions": "Strain and stress are positive in tension. The conventional cell's a lies along x and its b in the plane of x and y, and tensors are listed as xx, yy, zz, yz, xz and xy. The elastic dipole is minus the formation energy's slope in the strain, with the atoms' chemical potentials fixed. The relaxation volume is that energy's slope in the pressure, where 1 Å³ is 6.24 meV/GPa. It's the crystal's change of volume at a fixed number of sites. An atom's listed neighbours are only its nearest, and may leave out bonds that are over about a tenth longer. A charged defect's values depend on where its electrons go, and have the Fermi level tied to the valence band's top unless they name the conduction band. Where a strain splits either edge, dipoles and slopes take its mean, while the series takes the highest valence state and the lowest conduction one. Under biaxial strain the crystal is a film on the named plane with a free face, and under uniaxial stress a bar along the named direction with free sides, both by linear elasticity.", "notes": [], "host_crystal": {"space_group": "F-43m", "a_b_c_Å": {"HSE06": [6.564, 6.564, 6.564], "DD-r²SCAN": [6.542, 6.542, 6.542], "r²SCAN": [6.557, 6.557, 6.557]}, "volume_per_atom_Å3": {"HSE06": 35.35, "DD-r²SCAN": 34.99, "r²SCAN": 35.25}, "bulk_modulus_GPa": {"HSE06": 40, "DD-r²SCAN": 42, "r²SCAN": 40}, "elastic_constants_in_HSE06_GPa": {"C11": 52, "C12": 33, "C44": 20}, "band_gap_eV": {"HSE06": 1.5, "DD-r²SCAN": 1.83, "r²SCAN": 1.17}, "gap_under_pressure_meV_per_GPa": {"HSE06": 86.0, "DD-r²SCAN": 83.7, "r²SCAN": 79.7}, "dipole_to_add_per_unit_charge_for_the_conduction_band_in_HSE06_eV": [3.4, 3.4, 3.4, 0.0, 0.0, 0.0]}, "states": [{"charge": -1, "net_spin_μB": 0, "structure_in_HSE06": {"point_group_within_0.04_Å": "-43m", "in_words": "One Na has 4 Te at 2.96 Å, and lies on a site of Cd, which in the perfect crystal has 4 neighbours at a mean 2.84 Å.", "nearest_atoms_Å": ["Na 0.00 0.00 0.00", "Te 1.71 1.71 -1.72", "Te -1.71 -1.71 -1.71", "Te 1.71 -1.71 1.71", "Te -1.71 1.71 1.70"]}, "Bader_charges_and_volumes_in_HSE06": "Na +0.81 e and 10.5 Å³; the perfect host's Cd +0.63 e and 24.9 Å³; the perfect host's Te -0.63 e and 45.7 Å³", "elastic_dipole_eV": {"HSE06": [1.9, 1.9, 1.9, 0.0, 0.0, 0.0], "DD-r²SCAN": [1.9, 1.9, 1.9, 0.0, 0.0, 0.0], "r²SCAN": [1.8, 1.8, 1.8, 0.0, 0.0, 0.0]}, "relaxation_volume_Å3": {"HSE06": 7.8, "DD-r²SCAN": 7.3, "r²SCAN": 7.1}, "relaxation_volume_with_the_Fermi_level_at_the_conduction_band_Å3": {"HSE06": -6.0, "DD-r²SCAN": -6.1, "r²SCAN": -5.7}, "slopes_of_the_formation_energy": {"meV_per_%_of_biaxial_strain": {"(0 0 1)": {"HSE06": -13, "DD-r²SCAN": -13, "r²SCAN": -12}}, "meV_per_%_of_strain_under_uniaxial_stress": {"[1 1 0]": {"HSE06": -7, "DD-r²SCAN": -6, "r²SCAN": -6}}}}], "agreement_of_the_methods": "Each of the defect's volumes and slopes has 3 methods. Of the 3 that aren't close to zero, they agree on every sign, and their range is a median 9% of the largest size.", "series_in_HSE06": {"hydrostatic_pressure": {"volume_change_%": [-1.5, 0.0, 1.5], "pressure_GPa": [0.61, 0.0, -0.57], "band_gap_eV": [1.552, 1.501, 1.45], "charge_-1": {"change_in_formation_energy_meV": [27, 0, -30], "mean_distance_from_Na_to_its_4_nearest_Te_Å": [2.937, 2.962, 2.983]}}, "biaxial_strain_on_(0 0 1)": {"strain_%": [-2.0, -1.0, 0.0, 1.0, 2.0], "stress_GPa": [-0.88, -0.43, 0.0, 0.41, 0.79], "volume_change_per_unit_strain": 0.7, "band_gap_eV": [1.487, 1.497, 1.501, 1.427, 1.356], "rise_of_the_valence_top_beyond_its_mean_slope_meV": [56, 27, 0, 48, 92], "what_spin–orbit_coupling_would_add_to_that_rise_meV": [2, 1, 0, -23, -43], "charge_-1": {"change_in_formation_energy_meV": [-39, -16, 0, -64, -128], "mean_distance_from_Na_to_its_4_nearest_Te_Å": [2.941, 2.951, 2.962, 2.974, 2.987]}}, "uniaxial_stress_along_[1 1 0]": {"strain_%": [-1.0, 0.0, 1.0], "stress_GPa": [-0.42, 0.0, 0.41], "volume_change_per_unit_strain": 0.35, "band_gap_eV": [1.472, 1.501, 1.464], "rise_of_the_valence_top_beyond_its_mean_slope_meV": [40, 0, 24], "what_spin–orbit_coupling_would_add_to_that_rise_meV": [-18, 0, -5], "charge_-1": {"change_in_formation_energy_meV": [-35, 0, -32], "mean_distance_from_Na_to_its_4_nearest_Te_Å": [2.957, 2.962, 2.968]}}}, "run_times": ["r²SCAN relaxation and search for lower states of the perfect supercell, in the DFT code (256 atoms): 874 s on 32 vCPUs (Intel Xeon).", "r²SCAN relaxation, in the DFT code, 2 runs (256 atoms): 277 to 370 s each on 32 vCPUs (AMD EPYC 9755).", "HSE06 relaxation and search for lower states of the perfect supercell, in the DFT code (256 atoms): 171 s on one H100.", "HSE06 relaxation and search for lower states, in the DFT code (256 atoms): 166 s on one H100.", "HSE06 relaxations and searches for lower states under strain of the perfect supercell, in the DFT code, 3 runs (256 atoms): 313 to 651 s each on one H100.", "HSE06 relaxations and searches for lower states under strain, in the DFT code (256 atoms): 1,273 s on one H100.", "DD-r²SCAN relaxation and search for lower states of the perfect supercell, in the DFT code (256 atoms): 246 s on one H100.", "DD-r²SCAN relaxation and search for lower states, in the DFT code (256 atoms): 248 s on one H100.", "r²SCAN relaxation and search for lower states, in the DFT code (256 atoms): 712 s on 32 vCPUs (AMD EPYC 9755)."]}